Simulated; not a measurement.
{"formula": "Gd6MnSi2S14", "space_group": "P3", "property": "Bader charges", "method": {"name": "r²SCAN, with Bader's analysis of the density", "program": "our DFT code", "known_error": "In our tests on over 100 crystals, our DFT code's and VASP's mean charges of an element differed by 0.01 e in the median, and by about 0.3 e at most, in perchlorates, where our DFT code's match a calculation with all the electrons."}, "notes": ["Sites are numbered by element in the order of the structure's list, and are given only where an element's atoms differ by 0.05 e or more.", "A Bader charge is not an oxidation state: in a salt it's usually smaller, and in an alloy it also counts how the atoms share the space.", "Our own script averages the atoms' charges, and gives any maximum of the density on a bond between two like atoms of a non-metal or metalloid to those atoms.", "The remaining notes are on the crystal's structure and ground state.", "r²SCAN can choose the wrong magnetic order, or give one to a crystal that really has none."], "caution": "The crystal's structure or ground state is in some doubt; see the notes after the results.", "structure": {"cell": {"a": 9.972, "c": 5.673}, "sites": [["Gd", "3d", 0.1271, 0.3571, 0], ["Gd", "3d", 0.3579, 0.2312, 0.5055], ["Mn", "1a", 0, 0, 0.2742], ["Si", "1b", "1/3", "2/3", 0.4114], ["Si", "1c", "2/3", "1/3", 0.919], ["S", "1b", "1/3", "2/3", 0.7807], ["S", "1c", "2/3", "1/3", 0.2876], ["S", "3d", 0.0876, 0.2483, 0.5186], ["S", "3d", 0.1086, 0.5861, 0.2658], ["S", "3d", 0.2482, 0.1586, 0.0357], ["S", "3d", 0.522, 0.109, 0.7717]], "relaxed_in": "r²SCAN", "starting_structure": "a guess, made by putting other elements into another crystal's structure, and relaxing or resizing it with learned potentials"}, "values": {"mean_charges_e": {"Gd": 1.96, "Mn": 1.22, "Si": 2.72, "S": -1.32}, "charges_of_unlike_sites_e": {"S1": -1.39, "S2": -1.38, "S3": -1.27, "S4": -1.34, "S5": -1.26, "S6": -1.34}, "mean_basin_volumes_Å3": {"Gd": 16.6, "Mn": 11.0, "Si": 5.3, "S": 26.3}}, "ground_state": {"method": "r²SCAN", "program": "our DFT code", "energy_above_hull_meV_per_atom": 0, "magnetic_order": "antiferromagnetic"}, "notes_on_the_results": {"notes": ["The remaining notes are on the crystal's structure and ground state.", "Without a U, the gap in r²SCAN of a compound with moments on an open d shell can be several times too narrow."]}, "run_times": {"this_property": ["Our DFT code, r²SCAN single point with Bader charges (46 atoms, 4×4×4 k-mesh, spin-polarised): 3.5 min on 16 vCPUs (Intel Xeon)."]}}